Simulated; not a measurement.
{"material": "Fm-3m Pt(110) on R-3m CuAlO₂(01-12)", "family": "metals on semiconductors and insulators", "design": {"substrate": "CuAlO2", "film": "Pt", "fit": 1}, "method": "One abrupt interface between two stoichiometric slabs in vacuum, at 0 K, with the film strained to the substrate. Indices are on the axes of each space group's standard setting. Each crystal was relaxed beforehand in r²SCAN+rVV10 in VASP. The learned potential PET-MAD ranked its faces and endings, and with D3 chose the arrangement, and but for magnetic metals and some other magnets set the film's thinning and inner displacements and each slab's far face, which DFT holds as they are. r²SCAN+rVV10 in our DFT code (PAW, 480 eV, dipole correction) relaxed up to 6 Å on each side of the interface, and the same atoms of each slab alone, for up to three pairs of endings. The values are those of the pair with the highest work of separation less the cost of its two cuts, which is the potential's less what the bare slabs gain in DFT. Band edges are those of the unstrained bulk crystals in HSE06, plus any spin–orbit shift from r²SCAN in VASP, lined up by the atoms' potentials in each slab's middle, and followed to the interface along any field there.", "check_against_measurements": {"summary": "The barriers were compared with published measurements on 249 pairs, whatever face was measured and with a pair's two barriers related by its measured gap, and were 0.45 eV off for electrons and 0.53 for holes (root mean square), with the largest misses on wide gaps. Their differences between two substrates under one metal beat predicting none, though for electrons only narrowly without the gaps of over 5 eV, but those between two metals on one substrate didn't: they were 0.44 eV off against 0.38, though 70% of those measured at 0.2 eV or more had the right sign. The works were compared with those of 62 pairs, mostly from liquid drops on ceramics or glass and then raised by 28% (the median by which the solid metals' calculated surface energies exceed their liquids' measured surface tensions), and were 0.76 J/m² too high on average, most of all on nitrides, SiC and diamond, and their differences were worse than predicting none (1.04 against 0.54 J/m²). The dipole is unchecked. Where two metals' barriers were calculated to differ by 0.65 eV or more, the measured difference was typically a third of that, so a ranking of metals is the calculation's, and may not hold in real contacts. The 25 electron barriers that were calculated at 0.6 eV or less, with 1.5 eV or more for holes, were 0.5 eV too low on average. About a fifth of the library was added after this comparison: most of its magnets, ordered alloys and semimetals, every crystal of over 24 atoms, and those with Pr, Nd or a noble gas. Eleven electron barriers with those metals, seven of them Cr's, were then 0.77 eV off, or 0.43 without Cr on BN, which was 2.2 eV too low. Three more were stopped unfinished.", "properties": {"electron barrier": {"bar": "missed, with an error in a change of substrate of 0.63 eV, against a bar of 0.40 and 1.31 for predicting no change", "least_change_taken_as_resolved": "0.65 eV"}, "hole barrier": {"bar": "missed, with an error in a change of substrate of 0.80 eV, against a bar of 0.40 and 1.71 for predicting no change", "least_change_taken_as_resolved": "0.8 eV"}}, "failed": {"a barrier's change between two metals on one substrate": "an error of 0.44 eV, against a bar of 0.40 and 0.38 for predicting no change", "work of separation": "an error in a change of 1.04 J/m², against a bar of 0.45 and 0.54 for predicting no change"}}, "known_limit": "Against measurements of liquid metals on crystals with a gap, this method's works of separation did worse than predicting no change. They are those of ideal, clean faces, and can be many times the measured ones, above all on diamond, SiC and nitrides. Our DFT code often warns that a k-mesh, which is shifted off Γ, lacks the crystal's symmetry. For 107 bulk crystals with that warning, the HSE06 gaps were within 0.1 eV of VASP's. Its effect on the slabs is untested.", "warnings": ["Nothing tests how far the two crystals would react in time, or whether this interface could be grown. Other faces, endings or oxygen contents can give very different values."], "substrate": {"formula": "CuAlO2", "space_group": "R-3m", "lattice_lengths_A": [2.834, 2.834, 16.945], "face": "(01-12)", "cells_in_the_ending": 1, "outer_planes_before_relaxing": "O, CuAl at 0.5 Å, O at 1.0 Å, O at 2.4 Å", "on_the_relaxed_bare_face": "each element's outermost atom lies at a depth of 0.0 Å for O, 0.5 Å for Cu and 0.6 Å for Al", "hse06_gap_eV": 3.5, "r2scan_rvv10_gap_without_spin_orbit_coupling_eV": 2.24, "spin_orbit_coupling_included": true, "bare_ionisation_energy_eV": 5.93, "bare_electron_affinity_eV": 2.43}, "film": {"formula": "Pt", "space_group": "Fm-3m", "lattice_lengths_A": [3.935, 3.935, 3.935], "face": "(110)", "cells_in_the_ending": 1, "outer_planes_before_relaxing": "Pt, Pt at 1.4 Å, Pt at 2.8 Å", "note": "The lattice lengths are the unstrained crystal's, and the bare levels the strained film's.", "bare_work_function_eV": 5.42}, "fit": "3 cells of Pt(110) on 2 of CuAlO₂(01-12), with [1-10] along [2-1-10], in 33.3 Å² and 91 atoms; the film is strained by +1.8% and −0.4% in the plane and −0.6% along its normal", "values": {"electron_barrier_eV": 1.91, "hole_barrier_eV": 1.59, "work_of_separation_J_per_m2": 1.57, "shortest_distance_across_A": 2.17, "interface_dipole_eV": 1.08}, "standard_errors": {}, "definitions": {"electron_barrier_eV": "The substrate's conduction edge less the Fermi level.", "hole_barrier_eV": "The Fermi level less the substrate's valence edge.", "work_of_separation_J_per_m2": "The energy to part the interface into two relaxed slabs, with the film still strained.", "shortest_distance_across_A": "The shortest distance between an atom of the substrate and one of the film.", "interface_dipole_eV": "How far joining raises the film's levels against the substrate's, from where a common vacuum level puts them."}, "search": ["the learned potential PET-MAD, with D3's dispersion, relaxed 32 placings, and has a work of separation of 1.62 J/m² for this one", "CuAlO₂ ends, before relaxing and in one cell of its face, in O, CuAl at 0.5 Å, O at 1.0 Å, O at 2.4 Å"], "other_endings": [], "bonding": "shortest distance across 2.17 Å (Pt–O, the film's atom first); contacts within 1.17 times their covalent radii and 0.7 Å of both atoms' shortest: Pt–O 6.0 per nm² at 2.17–2.24 Å, Pt–Cu 6.0 per nm² at 2.58–2.59 Å, Pt–Al 6.0 per nm² at 2.75–3.00 Å", "structure": {"cell_A": [[2.834, 0.0, 0.0], [0.0, 11.761, 0.0], [0.0, 0.0, 43.2]], "symbols": "O Cu Al O O Cu Al O O Cu Al O O Cu Al O O Cu Al O O Cu Al O O Cu Al O O Cu Al O O Cu Al O O Cu Al O O Cu Al O O Cu Al O O Cu Al O O Cu Al O O Cu Al O O Cu Al O Pt Pt Pt Pt Pt Pt Pt Pt Pt Pt Pt Pt Pt Pt Pt Pt Pt Pt Pt Pt Pt Pt Pt Pt Pt Pt Pt", "substrate_atoms": 64, "positions_from_the_learned_potential_A": [[1.42, 2.82, 6.51], [1.42, 1.03, 7.0], [2.83, 3.79, 7.07], [1.42, 5.09, 7.42], [2.83, 3.54, 8.91], [0.0, 1.75, 9.38], [1.42, 4.71, 9.35], [2.83, 5.85, 9.86], [1.42, 4.25, 11.2], [1.42, 2.47, 11.71], [0.0, 5.41, 11.71], [1.42, 0.68, 12.23], [0.0, 4.94, 13.55], [0.0, 3.15, 14.07], [1.42, 0.21, 14.07], [0.0, 1.36, 14.59], [1.42, 5.62, 15.91], [1.42, 3.83, 16.43], [0.0, 0.89, 16.43], [1.42, 2.04, 16.95], [0.0, 0.42, 18.27], [0.0, 4.51, 18.79], [1.42, 1.57, 18.79], [2.83, 2.73, 19.3], [1.41, 1.12, 20.64], [1.42, 5.23, 21.14], [2.83, 2.28, 21.14], [1.41, 3.44, 21.63], [2.83, 1.85, 23.02], [0.03, 0.03, 23.44], [1.39, 3.04, 23.47], [2.81, 4.14, 23.91], [1.42, 8.7, 6.51], [1.42, 6.91, 7.0], [2.83, 9.67, 7.07], [1.42, 10.97, 7.42], [2.83, 9.42, 8.91], [0.0, 7.63, 9.38], [1.42, 10.59, 9.35], [2.83, 11.73, 9.86], [1.42, 10.14, 11.2], [1.42, 8.35, 11.71], [0.0, 11.29, 11.71], [1.42, 6.56, 12.23], [0.0, 10.82, 13.55], [0.0, 9.03, 14.07], [1.42, 6.09, 14.07], [0.0, 7.24, 14.59], [1.42, 11.5, 15.91], [1.42, 9.71, 16.43], [0.0, 6.77, 16.43], [1.42, 7.92, 16.95], [0.0, 6.3, 18.27], [0.0, 10.4, 18.79], [1.42, 7.45, 18.79], [0.0, 8.61, 19.3], [1.42, 7.01, 20.64], [1.42, 11.1, 21.16], [0.01, 8.17, 21.14], [1.42, 9.32, 21.66], [0.02, 7.72, 23.0], [0.04, 5.97, 23.63], [1.42, 8.89, 23.54], [2.83, 10.0, 23.98], [2.52, 7.23, 36.69], [1.1, 5.27, 35.53], [2.51, 7.23, 34.03], [1.09, 5.27, 32.66], [2.51, 7.23, 31.31], [1.08, 5.26, 29.92], [2.49, 7.23, 28.56], [1.1, 5.34, 27.1], [2.43, 7.29, 25.81], [2.52, 3.31, 36.69], [1.1, 1.35, 35.53], [2.51, 3.31, 34.03], [1.09, 1.35, 32.66], [2.51, 3.31, 31.31], [1.1, 1.36, 29.94], [2.53, 3.3, 28.52], [1.17, 1.34, 27.07], [2.59, 3.34, 25.91], [2.52, 11.15, 36.69], [1.1, 9.19, 35.53], [2.51, 11.15, 34.03], [1.09, 9.19, 32.66], [2.51, 11.15, 31.31], [1.08, 9.2, 29.95], [2.52, 11.17, 28.55], [1.08, 9.16, 27.16], [2.56, 11.1, 25.91]], "relaxed_positions_A": [[1.42, 2.82, 6.51], [1.42, 1.03, 7.0], [2.83, 3.79, 7.07], [1.42, 5.09, 7.42], [2.83, 3.54, 8.91], [0.0, 1.75, 9.38], [1.42, 4.71, 9.35], [2.83, 5.85, 9.86], [1.42, 4.25, 11.2], [1.42, 2.47, 11.71], [0.0, 5.41, 11.71], [1.42, 0.68, 12.23], [0.0, 4.94, 13.55], [0.0, 3.15, 14.07], [1.42, 0.21, 14.07], [0.0, 1.36, 14.59], [1.42, 5.62, 15.91], [1.42, 3.83, 16.43], [0.0, 0.89, 16.43], [1.42, 2.04, 16.95], [0.0, 0.42, 18.27], [0.0, 4.51, 18.79], [1.42, 1.57, 18.79], [2.83, 2.73, 19.3], [1.41, 1.11, 20.63], [1.41, 5.22, 21.13], [2.83, 2.27, 21.13], [1.41, 3.43, 21.62], [2.83, 1.83, 23.0], [0.01, 0.01, 23.43], [1.4, 3.02, 23.46], [2.81, 4.12, 23.92], [1.42, 8.7, 6.51], [1.42, 6.91, 7.0], [2.83, 9.67, 7.07], [1.42, 10.97, 7.42], [2.83, 9.42, 8.91], [0.0, 7.63, 9.38], [1.42, 10.59, 9.35], [2.83, 11.73, 9.86], [1.42, 10.14, 11.2], [1.42, 8.35, 11.71], [0.0, 11.29, 11.71], [1.42, 6.56, 12.23], [0.0, 10.82, 13.55], [0.0, 9.03, 14.07], [1.42, 6.09, 14.07], [0.0, 7.24, 14.59], [1.42, 11.5, 15.91], [1.42, 9.71, 16.43], [0.0, 6.77, 16.43], [1.42, 7.92, 16.95], [0.0, 6.3, 18.27], [0.0, 10.4, 18.79], [1.42, 7.45, 18.79], [0.0, 8.61, 19.3], [1.42, 7.0, 20.64], [1.42, 11.09, 21.16], [0.0, 8.16, 21.15], [1.42, 9.31, 21.66], [0.01, 7.71, 23.0], [0.01, 5.96, 23.65], [1.41, 8.88, 23.54], [2.82, 9.99, 23.99], [2.54, 7.22, 36.69], [1.12, 5.26, 35.53], [2.53, 7.22, 34.03], [1.11, 5.26, 32.66], [2.53, 7.22, 31.31], [1.11, 5.24, 29.93], [2.51, 7.22, 28.6], [1.1, 5.33, 27.14], [2.44, 7.26, 25.85], [2.54, 3.3, 36.69], [1.12, 1.34, 35.53], [2.53, 3.3, 34.03], [1.11, 1.34, 32.66], [2.53, 3.3, 31.31], [1.12, 1.34, 29.92], [2.54, 3.29, 28.54], [1.17, 1.32, 27.11], [2.58, 3.34, 25.92], [2.54, 11.14, 36.69], [1.12, 9.18, 35.53], [2.53, 11.14, 34.03], [1.11, 9.18, 32.66], [2.53, 11.14, 31.31], [1.11, 9.18, 29.95], [2.54, 11.14, 28.57], [1.1, 9.15, 27.18], [2.6, 11.11, 25.91]], "largest_force_eV_per_A": 0.011}, "run_times": ["structure search with the learned potential PET-MAD and D3 (91 atoms): 145 s on 16 vCPUs (AMD EPYC).", "r²SCAN+rVV10 potentials and edges of a bulk crystal in our DFT code (4 atoms): 5 s on 16 vCPUs (AMD EPYC).", "HSE06 band edges of a bulk crystal in our DFT code (4 atoms): 6 s on 16 vCPUs (AMD EPYC).", "r²SCAN+rVV10 relaxation of a slab in our DFT code, 3 runs (27 to 91 atoms): 51 to 193 s each on 16 vCPUs (AMD EPYC).", "r²SCAN+rVV10 single point of a slab in our DFT code, 3 runs (27 to 91 atoms): 38 to 520 s each on 16 vCPUs (AMD EPYC, Intel Xeon)."]}